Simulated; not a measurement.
{"material": "Pm-3m ScPt₃(100) on C2/c SrGa₄O₇(110)", "family": "metals on semiconductors and insulators", "design": {"substrate": "SrGa4O7", "film": "ScPt3", "fit": 1}, "method": "One abrupt interface between two stoichiometric slabs in vacuum, at 0 K, with the film strained to the substrate. Indices are on the axes of each space group's standard setting. Each crystal was relaxed beforehand in r²SCAN+rVV10 in VASP. The learned potential PET-MAD ranked its faces and endings, and with D3 chose the arrangement, and but for magnetic metals and some other magnets set the film's thinning and inner displacements and each slab's far face, which DFT holds as they are. r²SCAN+rVV10 in our DFT code (PAW, 480 eV, dipole correction) relaxed up to 6 Å on each side of the interface, and the same atoms of each slab alone, for up to three pairs of endings. The values are those of the pair with the highest work of separation less the cost of its two cuts, which is the potential's less what the bare slabs gain in DFT. Band edges are those of the unstrained bulk crystals in HSE06, plus any spin–orbit shift from r²SCAN in VASP, lined up by the atoms' potentials in each slab's middle, and followed to the interface along any field there.", "check_against_measurements": {"summary": "The barriers were compared with published measurements on 249 pairs, whatever face was measured and with a pair's two barriers related by its measured gap, and were 0.45 eV off for electrons and 0.53 for holes (root mean square), with the largest misses on wide gaps. Their differences between two substrates under one metal beat predicting none, though for electrons only narrowly without the gaps of over 5 eV, but those between two metals on one substrate didn't: they were 0.44 eV off against 0.38, though 70% of those measured at 0.2 eV or more had the right sign. The works were compared with those of 62 pairs, mostly from liquid drops on ceramics or glass and then raised by 28% (the median by which the solid metals' calculated surface energies exceed their liquids' measured surface tensions), and were 0.76 J/m² too high on average, most of all on nitrides, SiC and diamond, and their differences were worse than predicting none (1.04 against 0.54 J/m²). The dipole is unchecked. Where two metals' barriers were calculated to differ by 0.65 eV or more, the measured difference was typically a third of that, so a ranking of metals is the calculation's, and may not hold in real contacts. The 25 electron barriers that were calculated at 0.6 eV or less, with 1.5 eV or more for holes, were 0.5 eV too low on average. About a fifth of the library was added after this comparison: most of its magnets, ordered alloys and semimetals, every crystal of over 24 atoms, and those with Pr, Nd or a noble gas. Eleven electron barriers with those metals, seven of them Cr's, were then 0.77 eV off, or 0.43 without Cr on BN, which was 2.2 eV too low. Three more were stopped unfinished.", "properties": {"electron barrier": {"bar": "missed, with an error in a change of substrate of 0.63 eV, against a bar of 0.40 and 1.31 for predicting no change", "least_change_taken_as_resolved": "0.65 eV"}, "hole barrier": {"bar": "missed, with an error in a change of substrate of 0.80 eV, against a bar of 0.40 and 1.71 for predicting no change", "least_change_taken_as_resolved": "0.8 eV"}}, "failed": {"a barrier's change between two metals on one substrate": "an error of 0.44 eV, against a bar of 0.40 and 0.38 for predicting no change", "work of separation": "an error in a change of 1.04 J/m², against a bar of 0.45 and 0.54 for predicting no change"}}, "known_limit": "Against measurements of liquid metals on crystals with a gap, this method's works of separation did worse than predicting no change. They are those of ideal, clean faces, and can be many times the measured ones, above all on diamond, SiC and nitrides.", "warnings": ["Nothing tests how far the two crystals would react in time, or whether this interface could be grown. Other faces, endings or oxygen contents can give very different values."], "substrate": {"formula": "SrGa4O7", "space_group": "C2/c", "lattice_lengths_A": [13.459, 9.214, 5.705], "face": "(110)", "cells_in_the_ending": 1, "outer_planes_before_relaxing": "GaO, O₂ at 0.6 Å, Sr at 0.9 Å, GaO at 1.4 Å", "on_the_relaxed_bare_face": "each element's outermost atom lies at a depth of 0.0 Å for O, 0.6 Å for Ga and 0.8 Å for Sr", "hse06_gap_eV": 4.37, "r2scan_rvv10_gap_without_spin_orbit_coupling_eV": 3.16, "spin_orbit_coupling_included": true, "bare_ionisation_energy_eV": 7.29, "bare_electron_affinity_eV": 2.91}, "film": {"formula": "ScPt3", "space_group": "Pm-3m", "lattice_lengths_A": [3.973, 3.973, 3.973], "face": "(100)", "cells_in_the_ending": 1, "outer_planes_before_relaxing": "ScPt, Pt₂ at 2.0 Å", "on_the_relaxed_bare_face": "each element's outermost atom lies at a depth of 0.0 Å for Sc and 0.1 Å for Pt", "note": "The lattice lengths are the unstrained crystal's, and the bare levels the strained film's.", "bare_work_function_eV": 4.65}, "fit": "6 cells of ScPt₃(100) on 2 of SrGa₄O₇(110), with [01-2] along [1-12], in 90.7 Å² and 216 atoms; the film is strained by +0.1% and −4.3% in the plane and +2.5% along its normal", "values": {"electron_barrier_eV": 0.89, "hole_barrier_eV": 3.49, "work_of_separation_J_per_m2": 2.35, "shortest_distance_across_A": 1.96, "interface_dipole_eV": 0.85}, "standard_errors": {}, "definitions": {"electron_barrier_eV": "The substrate's conduction edge less the Fermi level.", "hole_barrier_eV": "The Fermi level less the substrate's valence edge.", "work_of_separation_J_per_m2": "The energy to part the interface into two relaxed slabs, with the film still strained.", "shortest_distance_across_A": "The shortest distance between an atom of the substrate and one of the film.", "interface_dipole_eV": "How far joining raises the film's levels against the substrate's, from where a common vacuum level puts them."}, "search": ["the learned potential PET-MAD, with D3's dispersion, relaxed 32 placings of 2 pairs of endings, and has a work of separation of 2.49 J/m² for this one", "SrGa₄O₇ ends, before relaxing and in one cell of its face, in GaO, O₂ at 0.6 Å, Sr at 0.9 Å, GaO at 1.4 Å", "ScPt₃ ends, before relaxing and in one cell of its face, in ScPt, Pt₂ at 2.0 Å"], "other_endings": ["in the same DFT with ScPt₃ ending in Pt₂, ScPt at 2.0 Å, which ranks 0.96 J/m² behind: electron barrier 1.70 eV, hole barrier 2.67 eV, dipole +0.63 eV and work of separation 1.37 J/m², with a bare work function of 5.24 eV for ScPt₃ and Pt–O nearest across (its joined cell's furthest atom, of O, moved 0.46 Å)"], "bonding": "shortest distance across 1.96 Å (Sc–O, the film's atom first); contacts within 1.17 times their covalent radii and 0.7 Å of both atoms' shortest: Sc–O 5.5 per nm² at 1.96–2.16 Å, Pt–Ga 2.2 per nm² at 2.34–2.39 Å, Sc–Ga 1.1 per nm² at 2.83 Å, Pt–Sr 2.2 per nm² at 3.24–3.38 Å, Sc–Sr 1.1 per nm² at 3.83 Å", "structure": {"cell_A": [[3.883, 7.949, 0.0], [-7.528, 7.949, 0.0], [0.0, 0.0, 48.0]], "symbols": "O Ga O O Sr O Ga Ga O O Ga O O Ga O O Ga Ga O Sr O O Ga O O Ga O O Sr O Ga Ga O O Ga O O Ga O O Ga Ga O Sr O O Ga O O Ga O O Sr O Ga Ga O O Ga O O Ga O O Ga Ga O Sr O O Ga O O Ga O O Sr O Ga Ga O O Ga O O Ga O O Ga Ga O Sr O O Ga O O Ga O O Sr O Ga Ga O O Ga O O Ga O O Ga Ga O Sr O O Ga O O Ga O O Sr O Ga Ga O O Ga O O Ga O O Ga Ga O Sr O O Ga O Pt Pt Sc Pt Pt Pt Sc Pt Pt Pt Sc Pt Pt Pt Sc Pt Pt Pt Sc Pt Pt Pt Sc Pt Pt Pt Sc Pt Pt Pt Sc Pt Pt Pt Sc Pt Pt Pt Sc Pt Pt Pt Sc Pt Pt Pt Sc Pt Pt Pt Sc Pt Pt Pt Sc Pt Pt Pt Sc Pt Pt Pt Sc Pt Pt Pt Sc Pt Pt Pt Sc Pt", "substrate_atoms": 144, "positions_from_the_learned_potential_A": [[-4.33, 14.47, 7.18], [-1.04, 5.74, 7.74], [-5.0, 10.17, 7.74], [0.25, 6.93, 7.97], [-6.96, 9.01, 8.03], [-0.95, 4.14, 8.54], [1.95, 6.58, 8.55], [-4.51, 11.27, 9.0], [1.89, 4.86, 9.34], [2.74, 7.88, 9.54], [0.28, 4.12, 10.0], [0.6, 2.35, 10.18], [-4.06, 10.7, 10.69], [-3.65, 8.93, 10.84], [-0.41, 5.15, 11.3], [-5.3, 8.17, 11.37], [-6.49, 9.54, 11.78], [0.3, 6.52, 12.24], [-2.46, 8.85, 12.31], [-4.04, 12.17, 12.76], [1.96, 6.19, 12.94], [-5.85, 10.52, 13.14], [3.16, 7.47, 13.56], [-0.89, 6.7, 13.65], [-0.69, 3.74, 14.68], [0.97, 2.97, 14.76], [2.44, 7.87, 15.19], [-5.37, 12.19, 15.39], [0.63, 6.22, 15.57], [-6.66, 9.54, 16.02], [-3.71, 11.86, 16.09], [-2.62, 8.83, 16.57], [-3.8, 10.22, 16.98], [-1.17, 5.32, 17.0], [-5.47, 9.47, 17.48], [0.63, 7.7, 17.65], [-2.22, 8.08, 18.19], [-3.64, 14.26, 18.36], [-6.12, 10.46, 18.84], [2.22, 5.56, 18.85], [1.03, 6.95, 19.27], [-5.4, 11.86, 19.75], [-0.63, 6.24, 19.81], [-2.22, 9.56, 20.26], [-3.74, 11.53, 20.44], [1.68, 7.91, 20.65], [-0.73, 4.86, 21.07], [0.93, 4.09, 21.16], [-6.4, 9.08, 22.19], [-4.74, 8.31, 22.27], [-3.26, 13.21, 22.7], [-3.55, 9.58, 22.9], [-5.07, 11.56, 23.08], [0.86, 7.05, 23.67], [-0.06, 1.34, 23.58], [-0.77, 6.19, 24.09], [-3.76, 15.62, 24.53], [0.55, 2.77, 24.5], [2.09, 6.99, 25.09], [2.45, 5.21, 25.19], [-0.45, 5.45, 25.75], [-0.05, 3.68, 25.92], [1.64, 7.83, 26.64], [-3.55, 10.93, 26.18], [-4.61, 12.37, 26.75], [-3.59, 9.23, 26.94], [1.28, 3.59, 27.22], [-0.57, 7.01, 27.73], [-0.09, 1.13, 28.46], [-3.84, 13.13, 28.2], [-6.17, 10.42, 28.68], [-4.68, 9.22, 28.44], [-2.51, 6.52, 7.18], [-2.86, 13.69, 7.74], [0.71, 10.17, 7.74], [-5.45, 6.93, 7.97], [-1.26, 9.01, 8.03], [-2.77, 12.09, 8.54], [-3.76, 6.58, 8.55], [-2.69, 3.32, 9.0], [-3.82, 4.86, 9.34], [-2.97, 7.88, 9.54], [-1.55, 12.07, 10.0], [-1.22, 10.3, 10.18], [-2.23, 2.75, 10.69], [2.06, 8.93, 10.84], [-2.23, 13.1, 11.3], [0.41, 8.17, 11.37], [-0.79, 9.54, 11.78], [-5.4, 6.52, 12.24], [-0.63, 0.9, 12.31], [-2.22, 4.22, 12.76], [-3.74, 6.19, 12.94], [-0.14, 10.52, 13.14], [-2.55, 7.47, 13.56], [-2.71, 14.65, 13.65], [-2.52, 11.69, 14.68], [-0.86, 10.92, 14.76], [-3.26, 7.87, 15.19], [-3.55, 4.24, 15.39], [-5.07, 6.22, 15.57], [-0.95, 9.54, 16.02], [-1.89, 3.91, 16.09], [-0.79, 0.88, 16.57], [-1.98, 2.27, 16.98], [-3.0, 13.27, 17.0], [0.24, 9.47, 17.48], [-5.07, 7.7, 17.65], [3.49, 8.08, 18.19], [-1.82, 6.31, 18.36], [-0.41, 10.46, 18.84], [-3.49, 5.56, 18.85], [-4.67, 6.95, 19.27], [-3.58, 3.91, 19.75], [-2.46, 14.19, 19.81], [-0.4, 1.61, 20.26], [-1.92, 3.58, 20.44], [-4.03, 7.91, 20.65], [-2.55, 12.81, 21.07], [-0.89, 12.04, 21.16], [-0.69, 9.08, 22.19], [0.97, 8.31, 22.27], [-1.44, 5.26, 22.7], [2.16, 9.58, 22.9], [-3.25, 3.61, 23.08], [-4.83, 6.85, 23.43], [-1.89, 9.22, 23.58], [-2.63, 14.2, 24.03], [-1.99, 7.57, 24.46], [-1.17, 10.63, 24.46], [-3.65, 6.78, 24.88], [-3.22, 5.04, 25.17], [-2.21, 13.42, 25.62], [-1.85, 11.64, 25.76], [-4.42, 7.88, 26.07], [-1.63, 2.97, 26.72], [-2.92, 4.36, 26.85], [2.1, 9.28, 27.66], [-0.7, 11.56, 27.22], [-6.17, 7.05, 27.59], [-1.9, 8.97, 27.5], [-2.69, 5.48, 28.25], [-1.14, 10.31, 28.54], [0.58, 9.32, 28.73], [0.05, 6.95, 40.82], [-1.87, 4.96, 40.81], [0.03, 4.97, 38.91], [-1.85, 6.95, 38.84], [0.05, 6.95, 36.84], [-1.87, 4.97, 36.84], [0.02, 4.97, 34.82], [-1.86, 6.95, 34.84], [0.06, 6.97, 32.86], [-1.92, 4.99, 32.81], [0.01, 4.98, 30.84], [-1.81, 7.06, 30.87], [0.09, 10.93, 40.82], [-1.83, 8.94, 40.81], [0.07, 8.94, 38.91], [-1.81, 10.93, 38.84], [0.09, 10.93, 36.84], [-1.83, 8.94, 36.84], [0.06, 8.95, 34.81], [-1.81, 10.93, 34.82], [0.09, 10.94, 32.81], [-1.85, 8.98, 32.79], [0.16, 8.94, 30.69], [-1.77, 10.99, 30.74], [-3.76, 6.95, 40.82], [-1.79, 12.91, 40.81], [-3.77, 4.97, 38.91], [-5.66, 6.95, 38.84], [-3.75, 6.95, 36.84], [-1.79, 12.92, 36.84], [-3.8, 4.98, 34.81], [-5.66, 6.96, 34.82], [-3.76, 6.97, 32.78], [-1.79, 12.89, 32.75], [-3.52, 5.17, 30.02], [-5.63, 6.84, 30.79], [-3.72, 10.93, 40.82], [-5.64, 8.94, 40.81], [-3.73, 8.94, 38.91], [-5.62, 10.93, 38.84], [-3.71, 10.93, 36.84], [-5.64, 8.94, 36.84], [-3.74, 8.94, 34.8], [-5.61, 10.92, 34.83], [-3.7, 10.93, 32.75], [-5.62, 8.93, 32.74], [-3.83, 9.0, 30.32], [-5.68, 10.98, 30.91], [-3.68, 14.9, 40.82], [1.93, 4.96, 40.81], [-3.69, 12.92, 38.91], [1.95, 6.95, 38.84], [-3.68, 14.9, 36.84], [1.93, 4.97, 36.84], [-3.67, 12.9, 34.81], [1.96, 6.96, 34.85], [-3.66, 14.88, 32.78], [1.97, 4.96, 32.84], [-3.73, 12.88, 30.13], [1.92, 6.87, 30.86], [0.01, 2.98, 40.82], [1.97, 8.94, 40.81], [-0.01, 0.99, 38.91], [-1.89, 2.98, 38.84], [0.01, 2.98, 36.84], [1.97, 8.94, 36.84], [0.0, 0.97, 34.82], [-1.9, 2.98, 34.85], [-0.01, 2.97, 32.88], [1.99, 8.94, 32.78], [-0.05, 0.87, 30.57], [-1.88, 3.07, 30.9]], "relaxed_positions_A": [[-4.33, 14.47, 7.18], [-1.04, 5.74, 7.74], [-5.0, 10.17, 7.74], [0.25, 6.93, 7.97], [-6.96, 9.01, 8.03], [-0.95, 4.14, 8.54], [1.95, 6.58, 8.55], [-4.51, 11.27, 9.0], [1.89, 4.86, 9.34], [2.74, 7.88, 9.54], [0.28, 4.12, 10.0], [0.6, 2.35, 10.18], [-4.06, 10.7, 10.69], [-3.65, 8.93, 10.84], [-0.41, 5.15, 11.3], [-5.3, 8.17, 11.37], [-6.49, 9.54, 11.78], [0.3, 6.52, 12.24], [-2.46, 8.85, 12.31], [-4.04, 12.17, 12.76], [1.96, 6.19, 12.94], [-5.85, 10.52, 13.14], [3.16, 7.47, 13.56], [-0.89, 6.7, 13.65], [-0.69, 3.74, 14.68], [0.97, 2.97, 14.76], [2.44, 7.87, 15.19], [-5.37, 12.19, 15.39], [0.63, 6.22, 15.57], [-6.66, 9.54, 16.02], [-3.71, 11.86, 16.09], [-2.62, 8.83, 16.57], [-3.8, 10.22, 16.98], [-1.17, 5.32, 17.0], [-5.47, 9.47, 17.48], [0.63, 7.7, 17.65], [-2.22, 8.08, 18.19], [-3.64, 14.26, 18.36], [-6.12, 10.46, 18.84], [2.22, 5.56, 18.85], [1.03, 6.95, 19.27], [-5.4, 11.86, 19.75], [-0.63, 6.24, 19.81], [-2.22, 9.56, 20.26], [-3.74, 11.53, 20.44], [1.68, 7.91, 20.65], [-0.73, 4.86, 21.07], [0.93, 4.09, 21.16], [-6.4, 9.08, 22.19], [-4.74, 8.31, 22.27], [-3.26, 13.21, 22.7], [-3.55, 9.58, 22.9], [-5.07, 11.56, 23.08], [0.86, 7.03, 23.65], [-0.06, 1.34, 23.59], [-0.78, 6.19, 24.09], [-3.76, 15.62, 24.53], [0.54, 2.79, 24.48], [2.09, 6.98, 25.08], [2.47, 5.2, 25.18], [-0.43, 5.45, 25.74], [-0.05, 3.68, 25.93], [1.62, 7.84, 26.6], [-3.56, 10.93, 26.17], [-4.62, 12.37, 26.75], [-3.61, 9.23, 26.94], [1.29, 3.57, 27.22], [-0.61, 7.03, 27.67], [-0.11, 1.14, 28.48], [-3.85, 13.14, 28.2], [-6.18, 10.42, 28.7], [-4.69, 9.2, 28.45], [-2.51, 6.52, 7.18], [-2.86, 13.69, 7.74], [0.71, 10.17, 7.74], [-5.45, 6.93, 7.97], [-1.26, 9.01, 8.03], [-2.77, 12.09, 8.54], [-3.76, 6.58, 8.55], [-2.69, 3.32, 9.0], [-3.82, 4.86, 9.34], [-2.97, 7.88, 9.54], [-1.55, 12.07, 10.0], [-1.22, 10.3, 10.18], [-2.23, 2.75, 10.69], [2.06, 8.93, 10.84], [-2.23, 13.1, 11.3], [0.41, 8.17, 11.37], [-0.79, 9.54, 11.78], [-5.4, 6.52, 12.24], [-0.63, 0.9, 12.31], [-2.22, 4.22, 12.76], [-3.74, 6.19, 12.94], [-0.14, 10.52, 13.14], [-2.55, 7.47, 13.56], [-2.71, 14.65, 13.65], [-2.52, 11.69, 14.68], [-0.86, 10.92, 14.76], [-3.26, 7.87, 15.19], [-3.55, 4.24, 15.39], [-5.07, 6.22, 15.57], [-0.95, 9.54, 16.02], [-1.89, 3.91, 16.09], [-0.79, 0.88, 16.57], [-1.98, 2.27, 16.98], [-3.0, 13.27, 17.0], [0.24, 9.47, 17.48], [-5.07, 7.7, 17.65], [3.49, 8.08, 18.19], [-1.82, 6.31, 18.36], [-0.41, 10.46, 18.84], [-3.49, 5.56, 18.85], [-4.67, 6.95, 19.27], [-3.58, 3.91, 19.75], [-2.46, 14.19, 19.81], [-0.4, 1.61, 20.26], [-1.92, 3.58, 20.44], [-4.03, 7.91, 20.65], [-2.55, 12.81, 21.07], [-0.89, 12.04, 21.16], [-0.69, 9.08, 22.19], [0.97, 8.31, 22.27], [-1.44, 5.26, 22.7], [2.16, 9.58, 22.9], [-3.25, 3.61, 23.08], [-4.82, 6.84, 23.42], [-1.89, 9.22, 23.58], [-2.63, 14.2, 24.04], [-1.99, 7.57, 24.47], [-1.19, 10.66, 24.42], [-3.66, 6.78, 24.88], [-3.19, 5.05, 25.15], [-2.19, 13.43, 25.63], [-1.86, 11.64, 25.76], [-4.44, 7.89, 26.06], [-1.63, 2.98, 26.7], [-2.93, 4.36, 26.83], [2.09, 9.29, 27.64], [-0.69, 11.54, 27.18], [-6.18, 7.07, 27.6], [-1.9, 8.99, 27.46], [-2.73, 5.49, 28.24], [-1.14, 10.32, 28.53], [0.58, 9.3, 28.71], [0.06, 6.97, 40.81], [-1.86, 4.98, 40.81], [0.05, 4.98, 38.9], [-1.84, 6.97, 38.84], [0.07, 6.97, 36.83], [-1.86, 4.98, 36.83], [0.04, 4.98, 34.8], [-1.85, 6.97, 34.81], [0.07, 6.98, 32.84], [-1.91, 5.0, 32.8], [0.03, 4.99, 30.85], [-1.77, 7.05, 30.85], [0.1, 10.94, 40.81], [-1.82, 8.95, 40.81], [0.09, 8.96, 38.9], [-1.8, 10.94, 38.84], [0.1, 10.94, 36.83], [-1.82, 8.96, 36.83], [0.07, 8.96, 34.79], [-1.8, 10.94, 34.81], [0.1, 10.95, 32.81], [-1.84, 8.99, 32.76], [0.17, 8.97, 30.69], [-1.74, 11.01, 30.74], [-3.74, 6.97, 40.81], [-1.78, 12.93, 40.81], [-3.76, 4.98, 38.9], [-5.64, 6.97, 38.84], [-3.74, 6.97, 36.83], [-1.78, 12.93, 36.83], [-3.78, 4.99, 34.79], [-5.63, 6.97, 34.8], [-3.75, 6.99, 32.73], [-1.77, 12.91, 32.74], [-3.53, 5.16, 30.03], [-5.64, 6.87, 30.79], [-3.7, 10.94, 40.81], [-5.62, 8.95, 40.81], [-3.72, 8.96, 38.9], [-5.6, 10.94, 38.84], [-3.7, 10.94, 36.83], [-5.62, 8.96, 36.83], [-3.73, 8.96, 34.76], [-5.6, 10.93, 34.81], [-3.68, 10.95, 32.72], [-5.6, 8.95, 32.73], [-3.81, 9.05, 30.35], [-5.65, 11.02, 30.91], [-3.66, 14.92, 40.81], [1.95, 4.98, 40.81], [-3.68, 12.93, 38.9], [1.97, 6.97, 38.84], [-3.66, 14.92, 36.83], [1.95, 4.98, 36.83], [-3.65, 12.92, 34.78], [1.98, 6.96, 34.83], [-3.64, 14.9, 32.78], [1.98, 4.98, 32.84], [-3.68, 12.85, 30.12], [1.96, 6.89, 30.85], [0.02, 2.99, 40.81], [1.99, 8.95, 40.81], [0.01, 1.01, 38.9], [-1.88, 2.99, 38.84], [0.03, 2.99, 36.83], [1.99, 8.96, 36.83], [0.02, 0.99, 34.79], [-1.89, 2.99, 34.84], [-0.0, 2.98, 32.86], [2.0, 8.94, 32.78], [-0.04, 0.93, 30.63], [-1.88, 3.09, 30.87]], "largest_force_eV_per_A": 0.051}, "run_times": ["structure search with the learned potential PET-MAD and D3 (216 atoms): 735 s on 16 vCPUs (AMD EPYC).", "r²SCAN+rVV10 potentials and edges of a bulk crystal in our DFT code (24 atoms): 7 s on 16 vCPUs (AMD EPYC).", "HSE06 band edges of a bulk crystal in our DFT code (24 atoms): 18 s on 60 vCPUs (AMD EPYC).", "r²SCAN+rVV10 relaxation of a slab in our DFT code, 5 runs (72 to 216 atoms): 53 to 613 s each on 16 vCPUs (AMD EPYC, Intel Xeon).", "r²SCAN+rVV10 single point of a slab in our DFT code, 2 runs (216 atoms): 289 to 443 s each on 60 vCPUs (AMD EPYC, Intel Xeon).", "r²SCAN+rVV10 single point of a slab in our DFT code, 3 runs (72 to 144 atoms): 83 to 187 s each on 16 vCPUs (AMD EPYC, Intel Xeon)."]}